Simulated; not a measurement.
{"formula": "BaGe2O2N2", "space_group": "Pbcn", "property": "band gap", "method": {"name": "HSE06, without phonons or spin–orbit coupling, but for the values that name the coupling", "program": "dft"}, "notes": ["HSE06's band edges were sought on its k-mesh, at points where the ground state's bands lie at or near their edges, and where its own levels pointed to a narrower gap. So a place that symmetry doesn't fix is usually taken from those bands, and is only rough.", "Coordinates of k are in the reciprocal axes of the conventional cell."], "values": {"band_gap_eV": 4.82, "gap_type": "indirect", "valence_top_at": "near k = (0, 0.13, 0)", "conduction_bottom_at": "Γ", "least_direct_gap_eV": 4.86, "least_direct_gap_at": "Γ", "band_gap_with_spin_orbit_eV": 4.83}, "structure": {"cell": {"a": 14.937, "b": 5.467, "c": 5.028}, "sites": [["Ba", "4c", 0, 0.2385, 0.25], ["Ge", "8d", 0.1966, 0.3307, 0.691], ["O", "8d", 0.0873, 0.2419, 0.7561], ["N", "8d", 0.2115, 0.3572, 0.3266]], "relaxed_in": "r²SCAN", "starting_structure": "a guess, made by putting other elements into another crystal's structure, and relaxing or resizing it with learned potentials"}, "ground_state": {"method": "r²SCAN", "program": "dft", "energy_above_hull_meV_per_atom": 1, "band_gap_eV": 3.89, "magnetic_order": "none"}, "notes_on_the_results": {"notes": ["At their nearest, the two edges' k-points lie 0.15 Å⁻¹ apart.", "The gap with spin–orbit coupling is HSE06's, plus the 0.01 eV that the coupling adds to the gap in r²SCAN on this structure."], "on_the_method": {"known_error": "In our tests on crystals other than halides to which it gave 4 to 6 eV, HSE06 missed 14 measured band gaps by 0.4 eV on average, nearly always too narrow, and 28 edges of absorption by as much, either way."}}, "run_times": {"this_property": ["HSE06 single point with band energies (28 atoms, 12 k-points, bands at 7 k-points): 45 s on 16 vCPUs (AMD EPYC).", "r²SCAN+SOC single point with band energies (28 atoms, 24 k-points, with a search for the band edges over many further k-points): 31 s on 16 vCPUs (AMD EPYC).", "Together these used 20 vCPU-minutes.", "Of these, the runs added for a study of the band edges with spin–orbit coupling (methods run: r²SCAN+SOC) used 8.3 vCPU-minutes.", "A calculation may also rest on runs that weren't added for it."]}}